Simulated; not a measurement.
{"material": "amorphous Ge₂₃Sb₁₇Te₆₀", "family": "chalcogenide glasses", "design": {"Ge": 23, "As": 0, "Sb": 17, "Si": 0, "Ga": 0, "chalcogens": {"Te": 100}}, "nominal_atomic_percent": {"Ge": 23, "Sb": 17, "Te": 60.0}, "method": "One small cell of this glass, which a learned potential quenched from the melt. r²SCAN-D3 in the DFT code relaxed the atoms without spin, in a cell whose volume the potential had set, and HSE06 was run on the result. A gap lies between a cell's highest filled and lowest empty levels at Γ. The gap without tail states leaves about four orbitals per hundred atoms out of each band. The formation energy is from the elements' crystals, with no correction. The quench is many orders of magnitude faster than any real melt's, and the glass has no hydrogen or pores, so a deposited film may be denser or lighter. This composition may crystallise or unmix when it is really melted. In tests r²SCAN-D3 lowered the potential's resting cells by 20 to 75 meV/atom, so the potential's structures are approximate.", "check_against_measurements": "None of these values has been checked against measurements.", "atoms_in_the_cell": {"Ge": 18, "Sb": 14, "Te": 48}, "shows_crystalline_order": false, "formation_energy_ev_per_atom": 0.006, "r2scan_gap_ev": 0.731, "r2scan_gap_without_tail_states_ev": 1.089, "hse06_gap_ev": 1.016, "hse06_gap_without_tail_states_ev": 1.385, "relaxation": {"converged": true, "steps": 20, "energy_change_ev": -2.472, "largest_force_left_ev_per_angstrom": 0.053}, "structure_from_the_learned_potential": {"cubic_cell_side_angstrom": 13.838, "positions_angstrom": {"Ge": [[3.053, 1.698, 3.529], [2.252, 13.688, 7.164], [1.976, 9.426, 13.352], [13.614, 12.633, 9.832], [10.143, 0.944, 7.558], [6.074, 7.739, 7.36], [7.822, 10.936, 6.948], [1.825, 9.565, 2.999], [3.717, 8.018, 3.575], [10.78, 8.132, 13.807], [3.082, 12.913, 12.44], [7.656, 7.885, 12.171], [10.395, 1.592, 9.987], [0.946, 0.376, 3.126], [3.926, 3.243, 11.983], [4.504, 10.504, 9.785], [5.538, 9.465, 13.644], [13.349, 11.194, 6.444]], "Sb": [[9.846, 11.486, 0.667], [2.103, 7.629, 6.853], [0.038, 8.677, 10.02], [7.171, 13.304, 5.29], [7.487, 8.201, 3.207], [11.222, 7.813, 6.524], [6.618, 0.187, 9.243], [9.492, 3.521, 3.923], [6.939, 4.299, 10.009], [7.095, 0.553, 1.384], [10.419, 4.542, 12.435], [13.47, 3.183, 5.848], [13.743, 5.366, 3.848], [13.294, 1.481, 12.812]], "Te": [[4.24, 6.308, 8.464], [9.625, 9.839, 5.226], [9.188, 12.374, 8.786], [0.006, 6.03, 7.956], [0.74, 3.772, 1.615], [11.439, 13.501, 11.53], [6.975, 9.346, 9.222], [9.683, 9.837, 12.087], [3.509, 3.875, 2.064], [8.707, 6.636, 0.602], [13.758, 10.584, 12.234], [2.892, 2.318, 6.064], [11.435, 9.611, 2.008], [11.518, 9.595, 8.715], [3.568, 8.384, 11.587], [3.468, 10.993, 1.031], [9.18, 13.815, 3.287], [12.094, 3.523, 10.316], [12.919, 0.122, 7.524], [1.808, 0.445, 10.349], [7.311, 10.742, 1.736], [5.031, 13.74, 3.321], [12.527, 6.497, 12.776], [7.317, 3.308, 1.693], [1.634, 12.229, 4.809], [1.429, 10.618, 8.363], [5.22, 7.225, 1.552], [1.636, 4.5, 11.803], [11.251, 2.548, 0.632], [1.649, 3.928, 9.056], [2.993, 5.782, 4.799], [1.052, 7.697, 1.217], [10.959, 5.845, 3.166], [13.577, 8.703, 4.993], [7.414, 1.826, 6.854], [4.504, 2.371, 9.552], [12.503, 1.33, 3.978], [5.62, 12.119, 11.68], [7.213, 5.229, 4.593], [3.943, 1.301, 13.739], [10.791, 3.75, 6.689], [9.127, 6.381, 10.338], [5.444, 9.262, 5.211], [8.226, 2.126, 11.412], [0.327, 13.189, 0.779], [4.829, 12.489, 7.537], [5.773, 5.032, 12.464], [8.161, 6.184, 6.996]]}}, "structure_relaxed_by_dft": {"cubic_cell_side_angstrom": 13.838, "positions_angstrom": {"Ge": [[3.105, 1.745, 3.382], [2.29, 0.145, 7.242], [1.727, 9.353, 13.273], [13.218, 12.233, 10.013], [10.555, 0.748, 7.627], [6.354, 7.777, 7.064], [8.511, 11.244, 7.099], [1.397, 9.679, 2.98], [3.529, 8.272, 3.535], [10.574, 8.22, 13.804], [3.389, 12.835, 12.349], [7.45, 8.101, 12.043], [10.536, 1.635, 10.035], [0.92, 0.391, 3.262], [3.879, 3.033, 11.796], [4.634, 10.385, 9.308], [5.192, 9.549, 13.252], [13.473, 11.216, 6.439]], "Sb": [[9.677, 11.694, 1.125], [2.644, 7.83, 6.855], [13.653, 8.43, 10.092], [7.034, 12.865, 5.465], [7.418, 8.165, 2.857], [11.02, 7.604, 6.323], [6.654, 0.259, 9.207], [9.927, 3.551, 3.968], [6.95, 4.347, 9.888], [7.139, 0.484, 1.626], [10.334, 4.524, 12.589], [13.627, 3.437, 5.918], [0.067, 5.473, 3.743], [13.422, 1.256, 13.173]], "Te": [[4.612, 6.556, 8.573], [9.872, 9.976, 5.26], [9.512, 12.494, 9.136], [0.409, 6.29, 7.721], [0.53, 3.687, 1.523], [11.305, 13.688, 11.904], [7.294, 9.56, 8.747], [9.526, 9.953, 12.173], [3.496, 3.87, 1.963], [8.404, 6.772, 0.452], [13.261, 10.254, 12.347], [3.162, 2.378, 5.91], [11.205, 9.517, 2.155], [11.191, 9.012, 8.876], [3.318, 8.327, 11.524], [3.147, 11.226, 0.69], [9.33, 13.651, 3.413], [11.929, 3.809, 10.4], [13.304, 0.475, 8.15], [1.448, 13.749, 10.795], [7.05, 10.83, 1.727], [4.846, 13.611, 3.158], [12.321, 6.567, 12.809], [7.335, 3.29, 1.557], [1.81, 12.35, 5.043], [1.263, 10.482, 8.559], [4.974, 7.456, 1.468], [1.467, 4.122, 11.792], [11.469, 2.866, 0.894], [1.628, 4.112, 9.005], [3.29, 5.967, 4.785], [1.141, 7.605, 1.316], [11.13, 5.988, 3.238], [0.016, 8.758, 5.138], [7.452, 1.52, 6.675], [4.383, 2.209, 9.378], [12.608, 1.279, 4.395], [5.676, 11.914, 11.335], [7.351, 4.775, 4.034], [3.941, 1.195, 13.684], [10.912, 3.882, 6.725], [8.814, 6.458, 10.396], [5.549, 9.395, 5.108], [8.248, 2.12, 11.305], [13.688, 12.953, 1.217], [4.875, 12.524, 7.467], [5.636, 4.907, 12.272], [8.374, 6.186, 6.65]]}}, "run_times": ["a learned potential's quench at 0.5 K/ps in LAMMPS, 4 melts to a run, 4 runs (400 atoms): 5,783 to 6,894 s each on 4 vCPUs (AMD EPYC).", "a learned potential's quench of 6 small cells in LAMMPS (82 atoms): 272 s on 4 vCPUs (AMD EPYC).", "r²SCAN-D3 relaxation, 6 runs (80 to 83 atoms): 145 to 365 s each on 16 vCPUs (AMD EPYC, Intel Xeon).", "r²SCAN-D3 single point, 6 runs (80 to 83 atoms): 11 to 34 s each on 16 vCPUs (AMD EPYC, Intel Xeon).", "HSE06 single point, 6 runs (80 to 83 atoms): 31 to 51 s each on 16 vCPUs (AMD EPYC, Intel Xeon)."]}